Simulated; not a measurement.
{"series": "On CoCl₂(10-14) with one added CoCl₂ unit, one Co atom takes one CH₃CN after another", "what_changes": "their number", "about": "These values are gathered from the members' own records, and the series may have further members that aren't given here. A pair of members is compared in the methods that have both. The methods disagree on it if two put it in opposite orders, each by more than any stated margin, and it's otherwise too close to tell if one is within that margin. Signs are counted likewise. A percentage is null where the mean size is within the margin. Agreement between methods doesn't show that they're right.", "quantities": [{"quantity": "the energy to take up the last ligand, in eV", "methods_and_checks": ["A model of a step in thermal atomic layer etching. Materials and reagents are varied systematically, so this pair needn't be a known or workable etch. Each value is the energy of its equation's right side less the left, so a large positive one is a very unfavourable step. What isn't in square brackets is a gas. Each gas is the one written molecule, though some would condense or form dimers, as those of Al and Ga do strongly. Plane-wave PAW DFT, with no zero-point terms. Learned potentials proposed the structures, r²SCAN+rVV10 converged them, and any other method is a single point on those. RPBE has no dispersion term, so can put a state that dispersion binds, as it does a large adsorbed molecule, far too high. This sort of step hasn't been checked against measurements on surfaces. With two or more ligands on the atom, one search alone can miss a far lower form. "], "members": [{"member": "1", "note": "[surface] + CH₃CN → [Co with 1 CH₃CN]. It starts from a rebuilt surface, 0.15 eV below the prepared one in r²SCAN+rVV10, in which the Co atom has moved 2.9 Å and has 4 Cl as neighbours. With 1 CH₃CN, the Co atom has moved 3.8 Å from its place in the rebuilt surface. HSE06-D3(BJ) and rev-vdW-DF2 are less sure here.", "r²SCAN+rVV10": -1.53, "HSE06-D3(BJ)": -1.58, "rev-vdW-DF2": -1.3, "RPBE": -0.84, "ωB97M-V": -1.6}, {"member": "2", "note": "[Co with 1 CH₃CN] + CH₃CN → [Co with 2 CH₃CN]. It starts from a rebuilt surface, 0.15 eV below the prepared one in r²SCAN+rVV10, in which the Co atom has moved 2.9 Å and has 4 Cl as neighbours. With 1 CH₃CN, the Co atom has moved 3.8 Å from its place in the rebuilt surface. With 2 CH₃CN, a form with a ligand on a neighbouring atom may lie lower. With 2 CH₃CN, the Co atom has moved 4.0 Å from its place in the rebuilt surface. HSE06-D3(BJ) and rev-vdW-DF2 are less sure here.", "r²SCAN+rVV10": -0.73, "HSE06-D3(BJ)": -0.76, "rev-vdW-DF2": -0.55, "RPBE": 0.06, "ωB97M-V": -0.87}], "agreement": {"margin": 0.03, "all methods but RPBE": {"on_each_member's_sign": {"agree": 2, "disagree": 0}, "on_each_pair's_order": {"agree": 1, "disagree": 0}}, "all methods": {"on_each_member's_sign": {"agree": 1, "disagree": 1}, "on_each_pair's_order": {"agree": 1, "disagree": 0}}, "HSE06-D3(BJ) against r²SCAN+rVV10": {"on_each_member's_sign": {"agree": 2, "disagree": 0}, "on_each_pair's_order": {"agree": 1, "disagree": 0}, "mean_difference": -0.04, "mean_absolute_difference_as_percent_of_the_mean_size": 3.5, "mean_absolute_difference_in_changes_between_members_as_percent_of_their_mean_size": 2.5}, "rev-vdW-DF2 against r²SCAN+rVV10": {"on_each_member's_sign": {"agree": 2, "disagree": 0}, "on_each_pair's_order": {"agree": 1, "disagree": 0}, "mean_difference": 0.205, "mean_absolute_difference_as_percent_of_the_mean_size": 18.1, "mean_absolute_difference_in_changes_between_members_as_percent_of_their_mean_size": 6.3}, "ωB97M-V against r²SCAN+rVV10": {"on_each_member's_sign": {"agree": 2, "disagree": 0}, "on_each_pair's_order": {"agree": 1, "disagree": 0}, "mean_difference": -0.105, "mean_absolute_difference_as_percent_of_the_mean_size": 9.3, "mean_absolute_difference_in_changes_between_members_as_percent_of_their_mean_size": 8.7}, "RPBE against r²SCAN+rVV10": {"on_each_member's_sign": {"agree": 1, "disagree": 1}, "on_each_pair's_order": {"agree": 1, "disagree": 0}, "mean_difference": 0.74, "mean_absolute_difference_as_percent_of_the_mean_size": 65.5, "mean_absolute_difference_in_changes_between_members_as_percent_of_their_mean_size": 12.5}}}, {"quantity": "the energy for the atom to leave with its ligands, in eV", "methods_and_checks": ["A model of a step in thermal atomic layer etching. Materials and reagents are varied systematically, so this pair needn't be a known or workable etch. Each value is the energy of its equation's right side less the left, so a large positive one is a very unfavourable step. What isn't in square brackets is a gas. Each gas is the one written molecule, though some would condense or form dimers, as those of Al and Ga do strongly. Plane-wave PAW DFT, with no zero-point terms. Learned potentials proposed the structures, r²SCAN+rVV10 converged them, and any other method is a single point on those. RPBE has no dispersion term, so can put a state that dispersion binds, as it does a large adsorbed molecule, far too high. This sort of step hasn't been checked against measurements on surfaces. With two or more ligands on the atom, one search alone can miss a far lower form. "], "members": [{"member": "1", "note": "[Co with 1 CH₃CN] → [vacancy] + CoCl₂(CH₃CN). It starts from a rebuilt surface, 0.15 eV below the prepared one in r²SCAN+rVV10, in which the Co atom has moved 2.9 Å and has 4 Cl as neighbours. With 1 CH₃CN, the Co atom has moved 3.8 Å from its place in the rebuilt surface. HSE06-D3(BJ) and rev-vdW-DF2 are less sure here.", "r²SCAN+rVV10": 2.07, "HSE06-D3(BJ)": 2.03, "rev-vdW-DF2": 1.76, "RPBE": 0.49, "ωB97M-V": 2.1}, {"member": "2", "note": "[Co with 2 CH₃CN] → [vacancy] + CoCl₂(CH₃CN)₂. It starts from a rebuilt surface, 0.15 eV below the prepared one in r²SCAN+rVV10, in which the Co atom has moved 2.9 Å and has 4 Cl as neighbours. With 2 CH₃CN, a form with a ligand on a neighbouring atom may lie lower. With 2 CH₃CN, the Co atom has moved 4.0 Å from its place in the rebuilt surface. HSE06-D3(BJ) and rev-vdW-DF2 are less sure here.", "r²SCAN+rVV10": 1.85, "HSE06-D3(BJ)": 1.97, "rev-vdW-DF2": 1.51, "RPBE": -0.14, "ωB97M-V": 2.21}], "agreement": {"margin": 0.03, "all methods but RPBE": {"on_each_member's_sign": {"agree": 2, "disagree": 0}, "on_each_pair's_order": {"agree": 0, "disagree": 1}}, "all methods": {"on_each_member's_sign": {"agree": 1, "disagree": 1}, "on_each_pair's_order": {"agree": 0, "disagree": 1}}, "HSE06-D3(BJ) against r²SCAN+rVV10": {"on_each_member's_sign": {"agree": 2, "disagree": 0}, "on_each_pair's_order": {"agree": 1, "disagree": 0}, "mean_difference": 0.04, "mean_absolute_difference_as_percent_of_the_mean_size": 4.1, "mean_absolute_difference_in_changes_between_members_as_percent_of_their_mean_size": 72.7}, "rev-vdW-DF2 against r²SCAN+rVV10": {"on_each_member's_sign": {"agree": 2, "disagree": 0}, "on_each_pair's_order": {"agree": 1, "disagree": 0}, "mean_difference": -0.325, "mean_absolute_difference_as_percent_of_the_mean_size": 16.6, "mean_absolute_difference_in_changes_between_members_as_percent_of_their_mean_size": 13.6}, "ωB97M-V against r²SCAN+rVV10": {"on_each_member's_sign": {"agree": 2, "disagree": 0}, "on_each_pair's_order": {"agree": 0, "disagree": 1}, "mean_difference": 0.195, "mean_absolute_difference_as_percent_of_the_mean_size": 9.9, "mean_absolute_difference_in_changes_between_members_as_percent_of_their_mean_size": 150.0}, "RPBE against r²SCAN+rVV10": {"on_each_member's_sign": {"agree": 1, "disagree": 1}, "on_each_pair's_order": {"agree": 1, "disagree": 0}, "mean_difference": -1.79, "mean_absolute_difference_as_percent_of_the_mean_size": 91.1, "mean_absolute_difference_in_changes_between_members_as_percent_of_their_mean_size": 186.4}}}, {"quantity": "the energy of the whole removal from this site, in eV", "methods_and_checks": ["A model of a step in thermal atomic layer etching. Materials and reagents are varied systematically, so this pair needn't be a known or workable etch. Each value is the energy of its equation's right side less the left, so a large positive one is a very unfavourable step. What isn't in square brackets is a gas. Each gas is the one written molecule, though some would condense or form dimers, as those of Al and Ga do strongly. Plane-wave PAW DFT, with no zero-point terms. Learned potentials proposed the structures, r²SCAN+rVV10 converged them, and any other method is a single point on those. RPBE has no dispersion term, so can put a state that dispersion binds, as it does a large adsorbed molecule, far too high. This sort of step hasn't been checked against measurements on surfaces. With two or more ligands on the atom, one search alone can miss a far lower form. "], "members": [{"member": "1", "note": "[surface] + CH₃CN → [vacancy] + CoCl₂(CH₃CN). It starts from a rebuilt surface, 0.15 eV below the prepared one in r²SCAN+rVV10, in which the Co atom has moved 2.9 Å and has 4 Cl as neighbours. HSE06-D3(BJ) and rev-vdW-DF2 are less sure here.", "r²SCAN+rVV10": 0.54, "HSE06-D3(BJ)": 0.45, "rev-vdW-DF2": 0.47, "RPBE": -0.35, "ωB97M-V": 0.49}, {"member": "2", "note": "[surface] + 2 CH₃CN → [vacancy] + CoCl₂(CH₃CN)₂. It starts from a rebuilt surface, 0.15 eV below the prepared one in r²SCAN+rVV10, in which the Co atom has moved 2.9 Å and has 4 Cl as neighbours. HSE06-D3(BJ) and rev-vdW-DF2 are less sure here.", "r²SCAN+rVV10": -0.41, "HSE06-D3(BJ)": -0.37, "rev-vdW-DF2": -0.34, "RPBE": -0.92, "ωB97M-V": -0.26}], "agreement": {"margin": 0.03, "all methods but RPBE": {"on_each_member's_sign": {"agree": 2, "disagree": 0}, "on_each_pair's_order": {"agree": 1, "disagree": 0}}, "all methods": {"on_each_member's_sign": {"agree": 1, "disagree": 1}, "on_each_pair's_order": {"agree": 1, "disagree": 0}}, "HSE06-D3(BJ) against r²SCAN+rVV10": {"on_each_member's_sign": {"agree": 2, "disagree": 0}, "on_each_pair's_order": {"agree": 1, "disagree": 0}, "mean_difference": -0.025, "mean_absolute_difference_as_percent_of_the_mean_size": 13.7, "mean_absolute_difference_in_changes_between_members_as_percent_of_their_mean_size": 13.7}, "rev-vdW-DF2 against r²SCAN+rVV10": {"on_each_member's_sign": {"agree": 2, "disagree": 0}, "on_each_pair's_order": {"agree": 1, "disagree": 0}, "mean_difference": 0.0, "mean_absolute_difference_as_percent_of_the_mean_size": 14.7, "mean_absolute_difference_in_changes_between_members_as_percent_of_their_mean_size": 14.7}, "ωB97M-V against r²SCAN+rVV10": {"on_each_member's_sign": {"agree": 2, "disagree": 0}, "on_each_pair's_order": {"agree": 1, "disagree": 0}, "mean_difference": 0.05, "mean_absolute_difference_as_percent_of_the_mean_size": 21.1, "mean_absolute_difference_in_changes_between_members_as_percent_of_their_mean_size": 21.1}, "RPBE against r²SCAN+rVV10": {"on_each_member's_sign": {"agree": 1, "disagree": 1}, "on_each_pair's_order": {"agree": 1, "disagree": 0}, "mean_difference": -0.7, "mean_absolute_difference_as_percent_of_the_mean_size": 147.4, "mean_absolute_difference_in_changes_between_members_as_percent_of_their_mean_size": 40.0}}}, {"quantity": "the energy of the whole removal from the bulk crystal, in eV", "methods_and_checks": ["A model of a step in thermal atomic layer etching. Materials and reagents are varied systematically, so this pair needn't be a known or workable etch. Each value is the energy of its equation's right side less the left, so a large positive one is a very unfavourable step. What isn't in square brackets is a gas. Each gas is the one written molecule, though some would condense or form dimers, as those of Al and Ga do strongly. Plane-wave PAW DFT, with no zero-point terms. Learned potentials proposed the structures, r²SCAN+rVV10 converged them, and any other method is a single point on those. RPBE has no dispersion term, so can put a state that dispersion binds, as it does a large adsorbed molecule, far too high. This sort of step hasn't been checked against measurements on surfaces. With two or more ligands on the atom, one search alone can miss a far lower form. "], "members": [{"member": "1", "note": "[Co's share of the crystal] + CH₃CN → CoCl₂(CH₃CN).", "r²SCAN+rVV10": 1.29, "HSE06-D3(BJ)": 1.42, "rev-vdW-DF2": 0.91, "RPBE": 0.05, "ωB97M-V": 1.54}, {"member": "2", "note": "[Co's share of the crystal] + 2 CH₃CN → CoCl₂(CH₃CN)₂.", "r²SCAN+rVV10": 0.33, "HSE06-D3(BJ)": 0.6, "rev-vdW-DF2": 0.11, "RPBE": -0.52, "ωB97M-V": 0.78}], "agreement": {"margin": 0.03, "all methods but RPBE": {"on_each_member's_sign": {"agree": 2, "disagree": 0}, "on_each_pair's_order": {"agree": 1, "disagree": 0}}, "all methods": {"on_each_member's_sign": {"agree": 1, "disagree": 1}, "on_each_pair's_order": {"agree": 1, "disagree": 0}}, "HSE06-D3(BJ) against r²SCAN+rVV10": {"on_each_member's_sign": {"agree": 2, "disagree": 0}, "on_each_pair's_order": {"agree": 1, "disagree": 0}, "mean_difference": 0.2, "mean_absolute_difference_as_percent_of_the_mean_size": 24.7, "mean_absolute_difference_in_changes_between_members_as_percent_of_their_mean_size": 14.6}, "rev-vdW-DF2 against r²SCAN+rVV10": {"on_each_member's_sign": {"agree": 2, "disagree": 0}, "on_each_pair's_order": {"agree": 1, "disagree": 0}, "mean_difference": -0.3, "mean_absolute_difference_as_percent_of_the_mean_size": 37.0, "mean_absolute_difference_in_changes_between_members_as_percent_of_their_mean_size": 16.7}, "ωB97M-V against r²SCAN+rVV10": {"on_each_member's_sign": {"agree": 2, "disagree": 0}, "on_each_pair's_order": {"agree": 1, "disagree": 0}, "mean_difference": 0.35, "mean_absolute_difference_as_percent_of_the_mean_size": 43.2, "mean_absolute_difference_in_changes_between_members_as_percent_of_their_mean_size": 20.8}, "RPBE against r²SCAN+rVV10": {"on_each_member's_sign": {"agree": 1, "disagree": 1}, "on_each_pair's_order": {"agree": 1, "disagree": 0}, "mean_difference": -1.04, "mean_absolute_difference_as_percent_of_the_mean_size": 129.0, "mean_absolute_difference_in_changes_between_members_as_percent_of_their_mean_size": 40.6}}}]}